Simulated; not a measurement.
{"formula": "RbC2AsO6", "space_group": "C2/c", "property": "effective masses", "method": {"name": "r²SCAN without spin–orbit coupling or phonons, as the bare bands' conductivity masses, averaged over each edge's carriers at 300 K", "program": "The DFT code and BoltzTraP2 26.3.1"}, "notes": ["A carrier's mass is the harmonic mean over directions.", "The distance to the next band is the least at one k-point, among the states within 0.1 eV of the edge.", "Coordinates of k are in the reciprocal axes of the conventional cell.", "The remaining notes are on the crystal's structure and ground state.", "The gap in r²SCAN is typically 20 to 30% too narrow, by our tests."], "caution": "Some of these results are doubtful; see the notes after them.", "values": {"electron_mass_mₑ": 6.0, "electron_masses_by_direction_mₑ": {"at 14° from c": 2.5, "along b": 20, "at 14° from the normal to the bc plane": 22}, "electron_density_of_states_mass_mₑ": 8.7, "effective_density_of_conduction_states_at_300_K_per_cm3": 6.5e+20, "conduction_bottom_at": "Γ", "distance_to_the_next_conduction_band_eV": 0.09, "hole_mass_mₑ": 3.5, "hole_masses_by_direction_mₑ": {"along a": 1.7, "along b": 4.2, "normal to the ab plane": 32}, "hole_density_of_states_mass_mₑ": 6.4, "effective_density_of_valence_states_at_300_K_per_cm3": 4.1e+20, "valence_top_at": "zone-boundary point k = (1, 0, 0)", "distance_to_the_next_valence_band_eV": 0.0}, "structure": {"cell": {"a": 10.533, "b": 7.923, "c": 9.019, "beta": 121.95}, "sites": [["Rb", "4e", 0, 0.0592, 0.25], ["As", "4e", 0, 0.5754, 0.25], ["C", "8f", 0.2186, 0.416, 0.3257], ["O", "8f", 0.0839, 0.4187, 0.1725], ["O", "8f", 0.172, 0.1589, 0.6538], ["O", "8f", 0.2904, -0.0042, 0.558]], "relaxed_in": "r²SCAN", "starting_structure": "a guess, made by putting other elements into a known structure and scaling its cell"}, "ground_state": {"method": "r²SCAN", "program": "dft", "energy_above_hull_meV_per_atom": 65, "magnetic_order": "none"}, "notes_on_the_results": {"notes": ["HSE06 puts the valence top near k = (0.97, 0.01, −0.26), so the holes' masses may differ from these.", "The remaining notes are on the crystal's structure and ground state.", "The crystal's relaxation moved far from the starting structure."], "on_the_method": {"known_error": "We have no test on bands as narrow as its electrons' and holes', whose masses depend strongly on the functional, and whose real carriers often hop as small polarons."}}, "run_times": {"this_property": ["r²SCAN single point with band energies, 5 runs (20 atoms, 32 k-points): from 11 s (bands at 55 k-points) to 38 s (bands at 320 k-points) on 16 vCPUs (Intel Xeon), summing to 2.1 min.", "r²SCAN single point with band energies, 2 runs (20 atoms, 32 k-points): 14 s (bands at 12 k-points) and 15 s (bands at 1 k-point) on 4 vCPUs (Intel Xeon).", "BoltzTraP2, band interpolation and Boltzmann transport (20 atoms, 4 bands, 583 irreducible k-points): 28 s on 4 vCPUs (AMD EPYC).", "Together these used 37 vCPU-minutes."]}}